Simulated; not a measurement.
{"formula": "RaAl2Se4", "space_group": "I422", "property": "Bader charges", "method": {"name": "r²SCAN+rVV10, with Bader's analysis of the density", "program": "our DFT code", "known_error": "In our tests on over 100 crystals, our DFT code's and VASP's mean charges of an element differed by 0.01 e in the median, and by about 0.3 e at most, in perchlorates, where our DFT code's match a calculation with all the electrons."}, "notes": ["A Bader charge is not an oxidation state: in a salt it's usually smaller, and in an alloy it also counts how the atoms share the space.", "Our own script averages the atoms' charges, and gives any maximum of the density on a bond between two like atoms of a non-metal or metalloid to those atoms.", "The values leave out spin–orbit coupling.", "The remaining notes are on the crystal's structure and ground state.", "Nearly all the compounds of Ra from which the hull is built are copies of like elements' compounds, so a missing competing phase is likelier than usual.", "The gap in r²SCAN+rVV10 is typically 20 to 30% too narrow, by our tests.", "With spin–orbit coupling a gap in r²SCAN+rVV10 is usually too narrow, so it needn't be nearer the real one than the gap without."], "values": {"mean_charges_e": {"Ra": 1.56, "Al": 2.23, "Se": -1.51}, "mean_basin_volumes_Å3": {"Ra": 32.2, "Al": 6.0, "Se": 40.0}}, "structure": {"cell": {"a": 8.228, "c": 6.161}, "sites": [["Ra", "2a", 0, 0, 0], ["Al", "4c", 0, 0.5, 0], ["Se", "8j", 0.1579, 0.6579, 0.25]], "relaxed_in": "r²SCAN+rVV10", "starting_structure": "a guess, made by putting other elements into a known structure and scaling its cell"}, "ground_state": {"method": "r²SCAN+rVV10", "program": "our DFT code", "energy_above_hull_meV_per_atom": 7, "magnetic_order": "none"}, "notes_on_the_results": {"notes": ["The basins leave out 2% of the cell, where the density is under 0.001 electrons per bohr³.", "The remaining notes are on the crystal's structure and ground state.", "The crystal lies 7 meV per atom above another structure of this formula, one built by analogy with a form of BaAl₂Se₄, in space group Cccm."]}, "run_times": {"this_property": ["Our DFT code, r²SCAN+rVV10 single point with Bader charges (7 atoms, 192 k-points): 20 s on 4 vCPUs (AMD EPYC)."]}}